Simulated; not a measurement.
{"material": "P6/mmm FeSn(0001) on F-43m CdTe(111)B", "family": "metals on semiconductors and insulators", "design": {"substrate": "CdTe", "film": "FeSn", "fit": 1}, "method": "One abrupt interface between two stoichiometric slabs in vacuum, at 0 K, with the film strained to the substrate. Indices are on the axes of each space group's standard setting. Each crystal was relaxed beforehand in r²SCAN+rVV10 in VASP. The learned potential PET-MAD ranked its faces and endings, and with D3 chose the arrangement, and but for magnetic metals and some other magnets set the film's thinning and inner displacements and each slab's far face, which DFT holds as they are. r²SCAN+rVV10 in our DFT code (PAW, 480 eV, dipole correction) relaxed up to 6 Å on each side of the interface, and the same atoms of each slab alone, for up to three pairs of endings. The values are those of the pair with the highest work of separation less the cost of its two cuts, which is the potential's less what the bare slabs gain in DFT. Band edges are those of the unstrained bulk crystals in HSE06, plus any spin–orbit shift from r²SCAN in VASP, lined up by the atoms' potentials in each slab's middle, and followed to the interface along any field there.", "check_against_measurements": {"summary": "The barriers were compared with published measurements on 249 pairs, whatever face was measured and with a pair's two barriers related by its measured gap, and were 0.45 eV off for electrons and 0.53 for holes (root mean square), with the largest misses on wide gaps. Their differences between two substrates under one metal beat predicting none, though for electrons only narrowly without the gaps of over 5 eV, but those between two metals on one substrate didn't: they were 0.44 eV off against 0.38, though 70% of those measured at 0.2 eV or more had the right sign. The works were compared with those of 62 pairs, mostly from liquid drops on ceramics or glass and then raised by 28% (the median by which the solid metals' calculated surface energies exceed their liquids' measured surface tensions), and were 0.76 J/m² too high on average, most of all on nitrides, SiC and diamond, and their differences were worse than predicting none (1.04 against 0.54 J/m²). The dipole is unchecked. Where two metals' barriers were calculated to differ by 0.65 eV or more, the measured difference was typically a third of that, so a ranking of metals is the calculation's, and may not hold in real contacts. The 25 electron barriers that were calculated at 0.6 eV or less, with 1.5 eV or more for holes, were 0.5 eV too low on average. About a fifth of the library was added after this comparison: most of its magnets, ordered alloys and semimetals, every crystal of over 24 atoms, and those with Pr, Nd or a noble gas. Eleven electron barriers with those metals, seven of them Cr's, were then 0.77 eV off, or 0.43 without Cr on BN, which was 2.2 eV too low. Three more were stopped unfinished.", "properties": {"electron barrier": {"bar": "missed, with an error in a change of substrate of 0.63 eV, against a bar of 0.40 and 1.31 for predicting no change", "least_change_taken_as_resolved": "0.65 eV"}, "hole barrier": {"bar": "missed, with an error in a change of substrate of 0.80 eV, against a bar of 0.40 and 1.71 for predicting no change", "least_change_taken_as_resolved": "0.8 eV"}}, "failed": {"a barrier's change between two metals on one substrate": "an error of 0.44 eV, against a bar of 0.40 and 0.38 for predicting no change", "work of separation": "an error in a change of 1.04 J/m², against a bar of 0.45 and 0.54 for predicting no change"}}, "known_limit": "Against measurements of liquid metals on crystals with a gap, this method's works of separation did worse than predicting no change. They are those of ideal, clean faces, and can be many times the measured ones, above all on diamond, SiC and nitrides. Our DFT code often warns that a k-mesh, which is shifted off Γ, lacks the crystal's symmetry. For 107 bulk crystals with that warning, the HSE06 gaps were within 0.1 eV of VASP's. Its effect on the slabs is untested.", "warnings": ["r²SCAN often makes a magnetic metal's moments too large, as it may FeSn's.", "Nothing tests how far the two crystals would react in time, or whether this interface could be grown. Other faces, endings or oxygen contents can give very different values."], "caution": "Some of these results are doubtful; see the notes after them.", "substrate": {"formula": "CdTe", "space_group": "F-43m", "lattice_lengths_A": [6.527, 6.527, 6.527], "face": "(111)B", "cells_in_the_ending": 4, "outer_planes_before_relaxing": "Te₃, Cd₄ at 0.9 Å", "on_the_relaxed_bare_face": "each element's outermost atom lies at a depth of 0.0 Å for Te and 1.2 Å for Cd", "hse06_gap_eV": 1.29, "r2scan_rvv10_gap_without_spin_orbit_coupling_eV": 1.17, "spin_orbit_coupling_included": true, "bare_ionisation_energy_eV": 5.96, "bare_electron_affinity_eV": 4.66}, "film": {"formula": "FeSn", "space_group": "P6/mmm", "lattice_lengths_A": [5.29, 5.29, 4.48], "face": "(0001)", "cells_in_the_ending": 1, "outer_planes_before_relaxing": "Fe₃Sn, Sn₂ at 2.2 Å", "on_the_relaxed_bare_face": "each element's outermost atom lies at a depth of 0.0 Å for Sn and 0.4 Å for Fe", "note": "The lattice lengths are the unstrained crystal's, and the bare levels the strained film's.", "bare_work_function_eV": 4.78}, "fit": "3 cells of FeSn(0001) on 4 of CdTe(111)B, with [01-10] along [10-1], in 73.8 Å² and 102 atoms; the film is strained by +0.7% and +0.7% in the plane and −0.8% along its normal", "values": {"electron_barrier_eV": 0.46, "hole_barrier_eV": 0.83, "work_of_separation_J_per_m2": 1.42, "shortest_distance_across_A": 2.55, "interface_dipole_eV": -0.34}, "standard_errors": {}, "definitions": {"electron_barrier_eV": "The substrate's conduction edge less the Fermi level.", "hole_barrier_eV": "The Fermi level less the substrate's valence edge.", "work_of_separation_J_per_m2": "The energy to part the interface into two relaxed slabs, with the film still strained.", "shortest_distance_across_A": "The shortest distance between an atom of the substrate and one of the film.", "interface_dipole_eV": "How far joining raises the film's levels against the substrate's, from where a common vacuum level puts them."}, "search": ["the learned potential PET-MAD, with D3's dispersion, relaxed 48 placings of 6 pairs of endings, and has a work of separation of 2.27 J/m² for this one", "CdTe(111)B is made neutral by a partly filled outer plane, and ends, before relaxing and in 4 cells of its face, in Te₃, Cd₄ at 0.9 Å", "FeSn ends, before relaxing and in one cell of its face, in Fe₃Sn, Sn₂ at 2.2 Å", "the potential has no spin, and was given Cr in place of Fe", "in the search, magnetic FeSn kept its bulk's structure throughout"], "other_endings": ["in the same DFT with CdTe ending in Cd, Te₄ at 2.8 Å, which ranks 0.28 J/m² behind: electron barrier 0.39 eV, hole barrier 0.90 eV, dipole +0.45 eV and work of separation 1.01 J/m², with a bare ionisation energy of 5.24 eV for CdTe and Fe–Te nearest across (its joined cell's furthest atom, of Cd, moved 4.75 Å; less sure, for a rearranged joined cell and a rearranged bare slab)", "in the same DFT with CdTe ending in Cd, Te₄ at 2.8 Å and FeSn ending in Sn, Fe₃Sn at 2.2 Å (the cut goes through a plane of Sn₂, and leaves it partly filled, with Sn), which ranks 0.68 J/m² behind: electron barrier 0.43 eV, hole barrier 0.86 eV, dipole +0.31 eV and work of separation 0.81 J/m², with a bare ionisation energy of 5.24 eV for CdTe, a bare work function of 4.69 eV for FeSn and Fe–Cd nearest across (its joined cell's furthest atom, of Cd, moved 0.71 Å; less sure, for a rearranged bare slab)"], "bonding": "shortest distance across 2.55 Å (Fe–Te, the film's atom first); contacts within 1.17 times their covalent radii and 0.7 Å of both atoms' shortest: Fe–Te 12.2 per nm² at 2.55–2.73 Å, Fe–Cd 12.2 per nm² at 2.77–2.87 Å, Sn–Cd 1.4 per nm² at 3.19 Å", "magnetism": ["bulk FeSn is ferromagnetic, with 2.5 µB on Fe and 2.4 µB for each formula unit, which came lowest from 10 collinear starts in VASP's r²SCAN before it was relaxed, by 7 meV for each magnetic atom; longer and non-collinear orders weren't tried, and the real crystal's may differ", "in our DFT code's spheres, which differ from VASP's, its magnetic atoms nearest the interface have 2.7 to 2.8 µB on Fe, against 2.9 µB on Fe at the bare face; inside the slab they have 2.6 µB on Fe", "with spins started as in the bulk, the joined cell has 66.5 µB, and its parts 66.1"], "moments_of_the_structures_atoms_bohr_magnetons": [-0.0, -0.0, -0.0, 0.0, -0.0, -0.0, -0.0, 0.0, 0.0, -0.0, -0.0, 0.0, 0.0, -0.0, -0.0, 0.0, 0.0, -0.0, 0.0, 0.0, 0.0, -0.0, -0.0, 0.0, 0.0, 0.0, -0.0, 0.0, 0.0, -0.0, 0.0, 0.0, 0.0, -0.0, 0.0, 0.0, 0.0, 0.0, -0.0, 0.01, 0.01, -0.03, -0.01, -0.02, -0.02, 0.06, 0.04, 0.04, -0.05, -0.05, 2.63, 2.63, 2.63, -0.09, -0.05, -0.06, 2.62, 2.63, 2.64, -0.08, -0.05, -0.05, 2.71, 2.74, 2.81, -0.09, -0.05, -0.05, 2.63, 2.63, 2.63, -0.09, -0.05, -0.05, 2.62, 2.63, 2.62, -0.08, -0.05, -0.06, 2.7, 2.7, 2.69, -0.07, -0.05, -0.05, 2.63, 2.63, 2.63, -0.09, -0.05, -0.05, 2.63, 2.63, 2.62, -0.08, -0.05, -0.06, 2.8, 2.68, 2.71, -0.09], "structure": {"cell_A": [[9.23, 0.0, 0.0], [4.615, 7.994, 0.0], [0.0, 0.0, 48.0]], "symbols": "Te Cd Cd Cd Cd Te Te Te Te Cd Cd Cd Cd Te Te Te Te Cd Cd Cd Cd Te Te Te Te Cd Cd Cd Cd Te Te Te Te Cd Cd Cd Cd Te Te Te Te Cd Cd Cd Cd Te Te Te Sn Sn Fe Fe Fe Sn Sn Sn Fe Fe Fe Sn Sn Sn Fe Fe Fe Sn Sn Sn Fe Fe Fe Sn Sn Sn Fe Fe Fe Sn Sn Sn Fe Fe Fe Sn Sn Sn Fe Fe Fe Sn Sn Sn Fe Fe Fe Sn Sn Sn Fe Fe Fe Sn", "substrate_atoms": 48, "positions_from_the_learned_potential_A": [[2.31, 4.0, 6.82], [2.31, 1.56, 8.51], [4.42, 5.21, 8.51], [6.93, 1.34, 9.62], [9.44, 5.22, 8.51], [4.59, 2.68, 9.83], [6.93, 6.67, 9.17], [9.26, 2.68, 9.83], [11.54, 6.64, 9.83], [4.62, 2.66, 12.6], [6.92, 6.66, 12.6], [9.23, 2.66, 12.6], [11.54, 6.66, 12.6], [6.92, 4.0, 13.54], [4.62, -0.0, 13.54], [2.31, 4.0, 13.54], [0.0, 0.0, 13.54], [6.92, 4.0, 16.37], [4.62, -0.0, 16.37], [2.31, 4.0, 16.37], [0.0, 0.0, 16.37], [9.23, 5.33, 17.31], [6.92, 1.33, 17.31], [4.62, 5.33, 17.31], [2.31, 1.33, 17.31], [9.23, 5.33, 20.14], [6.92, 1.33, 20.14], [4.62, 5.33, 20.14], [2.31, 1.33, 20.14], [11.54, 6.66, 21.08], [9.23, 2.66, 21.08], [6.92, 6.66, 21.08], [4.62, 2.66, 21.08], [11.42, 6.8, 23.94], [9.26, 2.62, 23.83], [6.96, 6.62, 23.91], [4.8, 2.71, 23.89], [4.61, 7.96, 24.87], [2.37, 4.04, 24.59], [4.5, 0.12, 25.0], [7.09, 3.97, 25.01], [0.25, 0.37, 27.72], [1.66, 2.66, 26.91], [3.3, 0.31, 27.7], [7.97, 2.98, 27.69], [3.4, 5.76, 27.99], [4.93, 2.91, 27.98], [9.38, 5.68, 27.97], [4.88, 3.02, 41.18], [3.34, 5.68, 41.18], [6.42, 3.02, 38.96], [4.11, 7.01, 38.96], [4.11, 4.35, 38.96], [6.42, 5.68, 38.96], [4.88, 3.02, 36.74], [3.34, 5.68, 36.74], [6.42, 3.02, 34.52], [4.11, 7.01, 34.52], [4.11, 4.35, 34.52], [6.42, 5.68, 34.52], [4.88, 3.02, 32.29], [3.34, 5.68, 32.29], [6.42, 3.02, 30.07], [4.11, 7.01, 30.07], [4.11, 4.35, 30.07], [6.42, 5.68, 30.07], [0.27, 0.35, 41.18], [7.96, 3.02, 41.18], [1.81, 0.35, 38.96], [8.73, 4.35, 38.96], [8.73, 1.68, 38.96], [1.81, 3.02, 38.96], [0.27, 0.35, 36.74], [7.96, 3.02, 36.74], [1.81, 0.35, 34.52], [8.73, 4.35, 34.52], [8.73, 1.68, 34.52], [1.81, 3.02, 34.52], [0.27, 0.35, 32.29], [7.96, 3.02, 32.29], [1.81, 0.35, 30.07], [8.73, 4.35, 30.07], [8.73, 1.68, 30.07], [1.81, 3.02, 30.07], [9.5, 5.68, 41.18], [3.34, 0.35, 41.18], [11.04, 5.68, 38.96], [4.11, 1.68, 38.96], [8.73, 7.01, 38.96], [6.42, 0.35, 38.96], [9.5, 5.68, 36.74], [3.34, 0.35, 36.74], [11.04, 5.68, 34.52], [4.11, 1.68, 34.52], [8.73, 7.01, 34.52], [6.42, 0.35, 34.52], [9.5, 5.68, 32.29], [3.34, 0.35, 32.29], [11.04, 5.68, 30.07], [4.11, 1.68, 30.07], [8.73, 7.01, 30.07], [6.42, 0.35, 30.07]], "relaxed_positions_A": [[2.31, 4.0, 6.82], [2.31, 1.56, 8.51], [4.42, 5.21, 8.51], [6.93, 1.34, 9.62], [9.44, 5.22, 8.51], [4.59, 2.68, 9.83], [6.93, 6.67, 9.17], [9.26, 2.68, 9.83], [11.54, 6.64, 9.83], [4.62, 2.66, 12.6], [6.92, 6.66, 12.6], [9.23, 2.66, 12.6], [11.54, 6.66, 12.6], [6.92, 4.0, 13.54], [4.62, 0.0, 13.54], [2.31, 4.0, 13.54], [0.0, 0.0, 13.54], [6.92, 4.0, 16.37], [4.62, 0.0, 16.37], [2.31, 4.0, 16.37], [0.0, 0.0, 16.37], [9.23, 5.33, 17.31], [6.92, 1.33, 17.31], [4.62, 5.33, 17.31], [2.31, 1.33, 17.31], [9.23, 5.33, 20.14], [6.92, 1.33, 20.14], [4.62, 5.33, 20.14], [2.31, 1.33, 20.14], [11.54, 6.66, 21.08], [9.23, 2.66, 21.08], [6.92, 6.66, 21.08], [4.62, 2.66, 21.08], [11.43, 6.82, 23.95], [9.25, 2.62, 23.84], [6.98, 6.62, 23.9], [4.79, 2.7, 23.9], [4.64, 7.97, 24.86], [2.37, 4.04, 24.52], [4.5, 0.11, 24.99], [7.07, 3.97, 25.0], [0.3, 0.46, 27.73], [1.73, 2.82, 26.96], [3.27, 0.29, 27.72], [7.94, 2.94, 27.71], [3.44, 5.86, 27.91], [4.95, 2.79, 27.95], [9.3, 5.64, 27.93], [4.88, 3.01, 41.23], [3.34, 5.67, 41.23], [6.42, 3.01, 39.01], [4.11, 7.01, 39.01], [4.11, 4.34, 39.01], [6.42, 5.67, 39.01], [4.88, 3.01, 36.79], [3.34, 5.67, 36.79], [6.42, 3.01, 34.57], [4.11, 7.01, 34.57], [4.11, 4.34, 34.57], [6.42, 5.67, 34.57], [4.88, 3.03, 32.33], [3.34, 5.67, 32.31], [6.45, 3.03, 30.1], [4.14, 7.06, 30.05], [4.1, 4.34, 30.02], [6.43, 5.69, 30.17], [0.27, 0.34, 41.23], [7.96, 3.01, 41.23], [1.81, 0.34, 39.01], [8.73, 4.34, 39.01], [8.73, 1.68, 39.01], [1.81, 3.01, 39.01], [0.27, 0.34, 36.79], [7.96, 3.01, 36.79], [1.81, 0.34, 34.57], [8.73, 4.34, 34.57], [8.73, 1.68, 34.57], [1.81, 3.01, 34.57], [0.26, 0.34, 32.32], [7.96, 3.01, 32.33], [1.82, 0.33, 30.08], [8.71, 4.32, 30.1], [8.7, 1.7, 30.08], [1.79, 2.98, 30.15], [9.5, 5.67, 41.23], [3.34, 0.34, 41.23], [11.04, 5.67, 39.01], [4.11, 1.68, 39.01], [8.73, 7.01, 39.01], [6.42, 0.34, 39.01], [9.5, 5.67, 36.79], [3.34, 0.34, 36.79], [11.04, 5.67, 34.57], [4.11, 1.68, 34.57], [8.73, 7.01, 34.57], [6.42, 0.34, 34.57], [9.51, 5.67, 32.33], [3.34, 0.34, 32.33], [11.03, 5.67, 30.03], [4.1, 1.64, 30.12], [8.74, 7.03, 30.09], [6.42, 0.37, 30.16]], "largest_force_eV_per_A": 0.064}, "notes_on_the_results": {"warnings": ["CdTe's bare levels, and so the dipole, are those of its partly filled plane, and may be far from a real surface's. So may the line-up, where the crystals hardly bond.", "Real FeSn is an antiferromagnet, whose ferromagnetic layers alternate in direction.", "The joined cell has rearranged, moving an atom of Te in CdTe by 2.5 Å, and another search could end elsewhere."]}, "run_times": ["structure search with the learned potential PET-MAD and D3 (102 atoms): 311 s on 16 vCPUs (AMD EPYC).", "r²SCAN+rVV10 potentials and edges of a bulk crystal in our DFT code (2 atoms): 4 s on 16 vCPUs (AMD EPYC).", "HSE06 band edges of a bulk crystal in our DFT code (2 atoms): 9 s on 16 vCPUs (AMD EPYC).", "r²SCAN+rVV10 relaxation of a slab in our DFT code, 7 runs (48 to 102 atoms): 75 to 1,180 s each on 16 vCPUs (AMD EPYC, Intel Xeon).", "r²SCAN+rVV10 single point of a slab in our DFT code, 3 runs (102 atoms): 214 to 620 s each on 60 vCPUs (AMD EPYC, Intel Xeon).", "r²SCAN+rVV10 single point of a slab in our DFT code, 4 runs (48 to 54 atoms): 71 to 207 s each on 16 vCPUs (AMD EPYC, Intel Xeon)."]}